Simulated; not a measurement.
{"formula": "LaGd(PO4)2", "space_group": "I-4m2", "property": "orbital make-up of the electronic states", "method": {"name": "r²SCAN, with Löwdin's projections of the states", "program": "our DFT code", "known_error": "In our tests on 61 crystals, our DFT code and VASP agreed within 0.05 eV on a centre and 1 point on a share nine times in ten, but another choice of orbitals often changes a share by 10 to 60% of itself, and typically moves a centre by 0.1 eV, or by 0.3 for an early metal's d and 0.7 for a metal's p."}, "notes": ["Our DFT code projects the states on free atoms' orbitals, made orthogonal by Löwdin's method, and our own script averages over energy, so counts and shares are approximate.", "A shell's centre is the mean energy of the middle 80% of its filled states, over all its element's atoms, and its marks are the means around their 10% and 90% points. Its count includes its share of the bonds, so a formally empty shell has one too.", "What a shell has below the lowest energy that is counted, as in the 2s bands of N, O and F, is left out, so its count can be short.", "r²SCAN puts Gd's filled 4f states about 3 eV too high, and its empty ones too low.", "Energies are from the valence-band top, and states are counted down to −12 eV. A shell may have gaps between its marks, so its centre is a mean and needn't be a level. Weight in a distant band can pull a mark far out, and the centre too.", "The shares of the highest filled and the lowest empty state are means over any states that are degenerate with them. Those within 0.3 eV can differ, since a flatter band nearby can outweigh that state.", "The rest of the states lies in shells that aren't named, such as most elements' outer s, or in no orbital, as between the atoms. Most metals' empty p shells aren't projected on, so their neighbours' counts and shares take in part of that weight.", "The d shells of La and Gd are wide enough to take in part of the neighbours' states, so their weight in the filled states can be too high.", "The f shell of La is empty in the free atom, so its count is mixed in from other states, and its weight in the filled states depends much on the projection.", "These states are calculated without spin–orbit coupling, which would split Gd 4f.", "The remaining notes are on the crystal's structure and ground state.", "The gap in r²SCAN is typically 20 to 30% too narrow, by our tests.", "r²SCAN can choose the wrong magnetic order, or give one to a crystal that really has none."], "caution": "The crystal's structure or ground state is in some doubt; see the notes after the results.", "values": {"filled_shells": {"La 5d": {"electrons_per_atom": 1.1, "centre_eV": -3.21, "lower_mark_eV": -6.0, "upper_mark_eV": -0.9}, "La 4f": {"electrons_per_atom": 0.2, "centre_eV": -2.0, "lower_mark_eV": -5.2, "upper_mark_eV": -0.4}, "Gd 5d": {"electrons_per_atom": 1.1, "centre_eV": -3.16, "lower_mark_eV": -5.9, "upper_mark_eV": -0.9}, "Gd 4f": {"electrons_per_atom": 7.1, "centre_eV": -2.52, "lower_mark_eV": -2.8, "upper_mark_eV": -2.1}, "P 3p": {"electrons_per_atom": 1.0, "centre_eV": -4.85, "lower_mark_eV": -5.3, "upper_mark_eV": -3.1}, "O 2p": {"electrons_per_atom": 4.9, "centre_eV": -2.42, "lower_mark_eV": -5.5, "upper_mark_eV": -0.4}}, "shares_within_0.3_eV_of_the_valence_band_top_percent": {"O 2p": 97, "Gd 4f": 1, "the rest": 2}, "shares_within_0.3_eV_of_the_conduction_band_bottom_percent": {"Gd 4f": 98, "O 2p": 1, "the rest": 1}, "shares_of_the_highest_filled_state_percent": {"O 2p": 99, "the rest": 1}, "shares_of_the_lowest_empty_state_percent": {"Gd 4f": 98, "the rest": 1}, "other_spins_edge_below_the_valence_band_top_eV": 0.0, "other_spins_edge_above_the_conduction_band_bottom_eV": 1.31, "top_and_bottom_have_opposite_spins": true}, "structure": {"cell": {"a": 7.117, "c": 6.211}, "sites": [["La", "2a", 0, 0, 0], ["Gd", "2c", 0, 0.5, 0.25], ["P", "2b", 0, 0, 0.5], ["P", "2d", 0, 0.5, 0.75], ["O", "8i", 0.1737, 0, 0.6498], ["O", "8i", 0.3317, 0, 0.0938]], "relaxed_in": "r²SCAN", "starting_structure": "a guess, made by putting other elements into another crystal's structure, and relaxing or resizing it with learned potentials"}, "ground_state": {"method": "r²SCAN", "program": "our DFT code", "energy_above_hull_meV_per_atom": 35, "magnetic_order": "ferromagnetic", "kind_of_order_is_decided_in_this_method": false}, "notes_on_the_results": {"notes": ["The remaining notes are on the crystal's structure and ground state.", "The magnetic order is undecided, since the lowest states are too close to rank with confidence."]}, "run_times": {"this_property": ["Our DFT code, r²SCAN single point with density of states (12 atoms, 6×6×6 k-mesh, 12×12×12 k-mesh for the density of states, spin-polarised): 88 s on 16 vCPUs (Intel Xeon)."]}}